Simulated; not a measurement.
{"material": "amorphous Al₄₃Si₃₄Y₂₃ oxide", "family": "silicate, aluminate and oxynitride glasses", "design": {"Al": 43, "Mg": 0, "Sr": 0, "La": 0, "Y": 23, "Sc": 0, "Ta": 0, "Ti": 0, "nitrogen": 0}, "nominal_atomic_percent": {"Al": 16.11, "Si": 12.73, "Y": 8.61, "O": 62.55}, "method": "One small cell of this glass, which a learned potential quenched from the melt. r²SCAN in the DFT code relaxed the atoms without spin, in a cell whose volume the potential had set, and HSE06 was run on the result. A gap lies between a cell's highest filled and lowest empty levels at Γ, so tail and defect states count. The formation energy is from the elements' crystals and O₂ and N₂ molecules, with no correction. The quench is many orders of magnitude faster than any real melt's, and the glass has no hydrogen or pores, so a deposited film may be denser or lighter. This composition may crystallise or unmix when it is really melted.", "check_against_measurements": "None of these values has been checked against measurements.", "atoms_in_the_cell": {"Al": 13, "O": 50, "Si": 10, "Y": 7}, "shows_crystalline_order": false, "formation_energy_ev_per_atom": -3.236, "r2scan_gap_ev": 4.894, "hse06_gap_ev": 5.947, "relaxation": {"converged": true, "steps": 7, "energy_change_ev": -0.074, "largest_force_left_ev_per_angstrom": 0.047}, "structure_from_the_learned_potential": {"cubic_cell_side_angstrom": 10.144, "positions_angstrom": {"Al": [[1.464, 3.715, 1.703], [7.035, 7.552, 7.873], [3.098, 5.322, 7.48], [5.726, 0.338, 4.368], [5.473, 7.8, 0.559], [6.601, 3.294, 4.108], [0.718, 0.413, 8.978], [2.411, 8.564, 7.449], [4.663, 7.01, 5.41], [5.131, 3.16, 9.562], [6.672, 0.182, 9.959], [2.498, 2.712, 9.146], [9.75, 7.411, 2.965]], "O": [[8.155, 10.057, 0.674], [5.651, 7.985, 6.683], [8.553, 3.748, 9.902], [9.317, 5.842, 2.217], [8.218, 7.813, 3.64], [6.231, 6.971, 1.996], [0.903, 7.369, 4.154], [2.132, 5.308, 1.535], [4.458, 1.069, 3.38], [9.353, 2.106, 5.265], [0.048, 5.81, 9.155], [0.142, 3.484, 2.766], [2.834, 2.497, 5.003], [7.117, 1.476, 4.051], [5.497, 4.315, 0.735], [5.809, 8.868, 3.805], [9.471, 4.975, 4.822], [6.621, 7.069, 9.55], [2.743, 2.626, 2.318], [5.659, 0.506, 6.107], [3.862, 7.193, 0.683], [6.704, 3.652, 5.825], [4.662, 5.504, 6.539], [6.425, 1.822, 9.432], [8.622, 9.856, 5.488], [6.547, 9.482, 8.344], [9.372, 0.463, 2.994], [0.829, 8.993, 6.625], [6.075, 6.39, 4.498], [2.61, 6.882, 8.112], [3.114, 8.112, 5.665], [4.91, 3.595, 3.611], [1.57, 1.711, 8.08], [1.075, 3.458, 10.041], [2.649, 9.008, 2.988], [3.543, 6.62, 3.923], [9.649, 3.738, 7.673], [5.357, 9.555, 0.72], [10.129, 8.449, 1.577], [3.838, 9.582, 7.796], [1.67, 4.884, 6.583], [0.541, 0.709, 0.604], [3.514, 4.008, 8.582], [7.671, 4.091, 2.988], [9.322, 0.441, 7.987], [3.774, 1.981, 10.073], [1.621, 9.061, 9.115], [8.698, 8.005, 7.351], [7.342, 5.909, 7.117], [6.1, 3.917, 8.196]], "Si": [[9.556, 10.007, 1.461], [9.232, 4.566, 3.294], [6.664, 7.525, 3.526], [8.698, 0.937, 4.393], [9.42, 9.379, 6.84], [2.456, 7.873, 4.118], [9.941, 4.213, 9.238], [3.678, 2.496, 3.666], [6.168, 4.82, 6.847], [5.312, 9.533, 7.215]], "Y": [[1.054, 2.865, 6.102], [3.421, 0.293, 1.484], [7.424, 5.295, 0.781], [4.194, 5.467, 2.149], [7.791, 2.428, 7.794], [1.734, 7.096, 0.076], [9.842, 6.005, 6.656]]}}, "structure_relaxed_by_dft": {"cubic_cell_side_angstrom": 10.144, "positions_angstrom": {"Al": [[1.454, 3.727, 1.713], [7.015, 7.562, 7.874], [3.079, 5.319, 7.464], [5.73, 0.338, 4.389], [5.46, 7.793, 0.57], [6.632, 3.304, 4.113], [0.707, 0.408, 8.982], [2.404, 8.574, 7.438], [4.667, 7.008, 5.398], [5.13, 3.141, 9.572], [6.668, 0.166, 9.963], [2.494, 2.707, 9.166], [9.763, 7.416, 2.958]], "O": [[8.146, 10.0, 0.668], [5.636, 7.986, 6.684], [8.537, 3.749, 9.882], [9.329, 5.841, 2.212], [8.226, 7.829, 3.608], [6.216, 6.956, 2.01], [0.927, 7.369, 4.13], [2.103, 5.322, 1.51], [4.464, 1.087, 3.396], [9.395, 2.114, 5.207], [0.063, 5.778, 9.131], [0.16, 3.494, 2.806], [2.882, 2.531, 5.026], [7.122, 1.479, 4.066], [5.499, 4.315, 0.717], [5.819, 8.877, 3.82], [9.437, 5.026, 4.825], [6.615, 7.08, 9.56], [2.78, 2.703, 2.345], [5.626, 0.503, 6.119], [3.846, 7.19, 0.689], [6.742, 3.672, 5.829], [4.656, 5.498, 6.534], [6.425, 1.809, 9.45], [8.611, 9.864, 5.479], [6.524, 9.474, 8.353], [9.368, 0.445, 2.983], [0.807, 8.969, 6.603], [6.109, 6.407, 4.532], [2.601, 6.885, 8.094], [3.121, 8.12, 5.668], [4.948, 3.609, 3.628], [1.583, 1.692, 8.095], [1.061, 3.442, 10.06], [2.677, 9.022, 2.999], [3.57, 6.639, 3.909], [9.674, 3.679, 7.677], [5.349, 9.549, 0.727], [0.01, 8.447, 1.566], [3.822, 9.59, 7.81], [1.662, 4.895, 6.546], [0.515, 0.708, 0.593], [3.473, 4.027, 8.6], [7.688, 4.094, 2.981], [9.323, 0.44, 7.969], [3.771, 1.972, 10.088], [1.587, 9.046, 9.086], [8.679, 8.007, 7.343], [7.325, 5.9, 7.162], [6.065, 3.882, 8.176]], "Si": [[9.553, 9.989, 1.449], [9.235, 4.584, 3.299], [6.67, 7.531, 3.526], [8.712, 0.938, 4.381], [9.407, 9.374, 6.826], [2.475, 7.876, 4.119], [9.939, 4.188, 9.227], [3.71, 2.528, 3.688], [6.159, 4.817, 6.85], [5.289, 9.523, 7.227]], "Y": [[1.086, 2.836, 6.107], [3.448, 0.275, 1.529], [7.412, 5.306, 0.775], [4.157, 5.46, 2.125], [7.776, 2.428, 7.807], [1.721, 7.083, 0.038], [9.862, 6.022, 6.646]]}}, "run_times": ["a learned potential's quench at 7 K/ps in LAMMPS, 4 melts to a run, 4 runs (398 to 403 atoms): 3,809 to 3,970 s each on 4 vCPUs (AMD EPYC).", "a learned potential's quench of 6 small cells in LAMMPS (80 atoms): 246 s on 4 vCPUs (AMD EPYC).", "r²SCAN relaxation, 6 runs (80 to 83 atoms): 24 to 79 s each on 16 vCPUs (AMD EPYC, Intel Xeon).", "r²SCAN single point, 6 runs (80 to 83 atoms): 5 to 13 s each on 16 vCPUs (AMD EPYC, Intel Xeon).", "HSE06 single point, 6 runs (80 to 83 atoms): 11 to 19 s each on 16 vCPUs (AMD EPYC)."]}